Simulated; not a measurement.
{"series": "Sn in conducting borides, oxides and phosphides, on a non-metal's site", "what_changes": "the host", "about": "These values are gathered from the members' own records, and the series may have further members that aren't given here. A pair of members is compared in the methods that have both. The methods disagree on it if two put it in opposite orders, each by more than any stated margin, and it's otherwise too close to tell if one is within that margin. Signs are counted likewise. A percentage is null where the mean size is within the margin. Agreement between methods doesn't show that they're right.", "quantities": [{"quantity": "the solution energy from the guest's element, with the replaced atom going to its own pure element, in eV", "methods_and_checks": [{"for": ["TiB₂ (B site)", "ZrB₂ (B site)", "NbB₂ (B site)", "MoP (P site)", "HfB₂ (B site)", "TaB₂ (B site)", "IrO₂ (O site)"], "about": "Calculated in the DFT code at 0 K, at r²SCAN's structures, which began from a learned potential's search. The other methods are single points. These solution energies haven't been checked against measurements."}, {"for": ["RuO₂ (O site)"], "about": "The other methods are single points. These solution energies haven't been checked against measurements."}], "members": [{"member": "TiB₂ (B site)", "note": "Its own record lists a doubt.", "r²SCAN": 8.98, "PBEsol": 8.76, "RPBE": 8.73, "optB86b-vdW": 8.74}, {"member": "ZrB₂ (B site)", "note": "Its own record lists a doubt.", "r²SCAN": 6.88, "PBEsol": 6.8, "RPBE": 6.89, "optB86b-vdW": 6.83}, {"member": "NbB₂ (B site)", "note": "Its own record lists a doubt.", "r²SCAN": 8.45, "PBEsol": 8.44, "RPBE": 8.35, "optB86b-vdW": 8.31}, {"member": "MoP (P site)", "r²SCAN": 3.15, "PBEsol": 3.2, "RPBE": 3.04, "optB86b-vdW": 3.08}, {"member": "RuO₂ (O site)"}, {"member": "HfB₂ (B site)", "note": "Its own record lists a doubt.", "r²SCAN": 8.12, "PBEsol": 7.93, "RPBE": 7.95, "optB86b-vdW": 7.93}, {"member": "TaB₂ (B site)", "note": "Its own record lists a doubt.", "r²SCAN": 9.3, "PBEsol": 9.24, "RPBE": 9.05, "optB86b-vdW": 9.06}, {"member": "IrO₂ (O site)", "r²SCAN": 6.27, "PBEsol": 6.63, "RPBE": 5.73, "optB86b-vdW": 6.53}]}]}